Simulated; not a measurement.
{"formula": "HfIr6Si4", "space_group": "P-6m2", "property": "Bader charges", "method": {"name": "r²SCAN, with Bader's analysis of the density", "program": "our DFT code", "known_error": "In our tests on over 100 crystals, our DFT code's and VASP's mean charges of an element differed by 0.01 e in the median, and by about 0.3 e at most, in perchlorates, where our DFT code's match a calculation with all the electrons."}, "notes": ["Sites are numbered by element in the order of the structure's list, and are given only where an element's atoms differ by 0.05 e or more.", "A Bader charge is not an oxidation state: in a salt it's usually smaller, and in an alloy it also counts how the atoms share the space.", "Our own script averages the atoms' charges, and gives any maximum of the density on a bond between two like atoms of a non-metal or metalloid to those atoms.", "Electrons between the atoms, as in an electride, count as an atom's unless the density has a maximum there.", "The values leave out spin–orbit coupling."], "values": {"mean_charges_e": {"Hf": 1.99, "Ir": -1.23, "Si": 1.35}, "charges_of_unlike_sites_e": {"Ir1": -1.02, "Ir2": -1.44, "Si1": 1.42, "Si2": 1.33}, "mean_basin_volumes_Å3": {"Hf": 13.4, "Ir": 18.6, "Si": 8.2}}, "structure": {"cell": {"a": 6.961, "c": 3.764}, "sites": [["Hf", "1a", 0, 0, 0], ["Ir", "3j", 0.5325, 0.4675, 0], ["Ir", "3k", 0.193, 0.807, 0.5], ["Si", "1c", "1/3", "2/3", 0], ["Si", "3k", 0.8037, 0.1963, 0.5]], "relaxed_in": "r²SCAN", "starting_structure": "a guess, made by putting other elements into another crystal's structure, and relaxing or resizing it with learned potentials"}, "ground_state": {"method": "r²SCAN", "program": "our DFT code", "energy_above_hull_meV_per_atom": 23, "magnetic_order": "none"}, "run_times": {"this_property": ["Our DFT code, r²SCAN single point with Bader charges (11 atoms, 637 k-points): 79 s on 4 vCPUs (AMD EPYC)."]}}